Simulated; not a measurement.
{"material": "F-43m SiGe(110) on Fd-3m ZnAl₂S₄(110)", "family": "junctions of semiconductors and insulators", "design": {"substrate": "ZnAl2S4", "film": "SiGe", "fit": 1}, "method": "One abrupt interface between two stoichiometric slabs in vacuum, at 0 K, with the film strained to the substrate. Indices are on the axes of each space group's standard setting. Each crystal was relaxed beforehand in r²SCAN+rVV10 in VASP. The learned potential PET-MAD ranked its faces and endings, and with D3 chose the arrangement, and but for magnetic metals and some other magnets set the film's thinning and inner displacements and each slab's far face, which DFT holds as they are. r²SCAN+rVV10 in our DFT code (PAW, 480 eV, dipole correction) relaxed up to 6 Å on each side of the interface, and the same atoms of each slab alone, for up to three pairs of endings. The values are those of the pair with the highest work of separation less the cost of its two cuts, which is the potential's less what the bare slabs gain in DFT. Band edges are those of the unstrained bulk crystals in HSE06, plus any spin–orbit shift from r²SCAN in VASP, lined up by the atoms' potentials in each slab's middle, and followed to the interface along any field there.", "check_against_measurements": {"summary": "The valence offsets were compared with published measurements on 103 pairs, whatever face was measured, and the conduction offsets on 40, many of them derived from measured gaps. They were 0.91 and 0.93 eV off (root mean square). Half of the valence offsets were within 0.38 eV, but 19 missed by over 1 eV, and the worst by 3.9 eV. Sorted afterwards, those with a face that is said to be made neutral by a partly filled plane, or with a warning of a field, did no better than predicting no change, and those with a gap of over 6 eV were about 1.2 eV off. The work and the dipole are unchecked. About a fifth of the library was added after this comparison: most of its magnets, ordered alloys and semimetals, every crystal of over 24 atoms, and those with Pr, Nd or a noble gas.", "properties": {"valence offset": {"bar": "missed, with a mean error in a change of 0.92 eV, against a bar of 0.35 and 1.76 for predicting no change", "least_change_taken_as_resolved": "0.95 eV"}, "conduction offset": {"bar": "missed, with a mean error in a change of 0.70 eV, against a bar of 0.35 and 1.42 for predicting no change", "least_change_taken_as_resolved": "0.95 eV"}}}, "known_limit": "Our DFT code often warns that a k-mesh, which is shifted off Γ, lacks the crystal's symmetry. For 107 bulk crystals with that warning, the HSE06 gaps were within 0.1 eV of VASP's. Its effect on the slabs is untested.", "warnings": ["Nothing tests how far the two crystals would react in time, or whether this interface could be grown. Other faces, endings or oxygen contents can give very different values."], "caution": "Some of these results are doubtful; see the notes after them.", "substrate": {"formula": "ZnAl2S4", "space_group": "Fd-3m", "lattice_lengths_A": [9.982, 9.982, 9.982], "face": "(110)", "cells_in_the_ending": 1, "outer_planes_before_relaxing": "AlS₂, Zn₂Al₂S₄ at 1.9 Å (the cut goes through a plane of Al₂S₄, and leaves it partly filled, with AlS₂)", "on_the_relaxed_bare_face": "each element's outermost atom lies at a depth of 0.0 Å for S, 0.8 Å for Al and 1.8 Å for Zn", "hse06_gap_eV": 3.41, "r2scan_rvv10_gap_without_spin_orbit_coupling_eV": 2.87, "spin_orbit_coupling_included": true, "bare_ionisation_energy_eV": 7.51, "bare_electron_affinity_eV": 4.1}, "film": {"formula": "SiGe", "space_group": "F-43m", "lattice_lengths_A": [5.53, 5.53, 5.53], "face": "(110)", "cells_in_the_ending": 1, "outer_planes_before_relaxing": "SiGe, SiGe at 2.0 Å", "on_the_relaxed_bare_face": "each element's outermost atom lies at a depth of 0.0 Å for Ge and 0.7 Å for Si", "note": "The lattice lengths are the unstrained crystal's, and the bare levels the strained film's.", "hse06_gap_eV": 1.01, "r2scan_rvv10_gap_without_spin_orbit_coupling_eV": 0.72, "spin_orbit_coupling_included": true, "bare_ionisation_energy_eV": 5.32, "bare_electron_affinity_eV": 4.31}, "fit": "3 cells of SiGe(110) on 1 of ZnAl₂S₄(110), with [1-1-2] along [1-10], in 70.5 Å² and 162 atoms; the film is strained by +4.2% and +4.2% in the plane and −2.0% along its normal", "values": {"valence_offset_eV": 1.59, "conduction_offset_eV": -0.82, "work_of_separation_J_per_m2": 0.86, "shortest_distance_across_A": 2.15, "interface_dipole_eV": -0.6, "alignment": "straddling (type I), with the lower conduction edge in SiGe and the higher valence edge in SiGe"}, "standard_errors": {}, "definitions": {"valence_offset_eV": "The film's valence edge less the substrate's.", "conduction_offset_eV": "The film's conduction edge less the substrate's.", "work_of_separation_J_per_m2": "The energy to part the interface into two relaxed slabs, with the film still strained.", "shortest_distance_across_A": "The shortest distance between an atom of the substrate and one of the film.", "interface_dipole_eV": "How far joining raises the film's levels against the substrate's, from where a common vacuum level puts them."}, "search": ["the learned potential PET-MAD, with D3's dispersion, relaxed 32 placings, and has a work of separation of 0.90 J/m² for this one", "ZnAl₂S₄ ends, before relaxing and in one cell of its face, in AlS₂, Zn₂Al₂S₄ at 1.9 Å (the cut goes through a plane of Al₂S₄, and leaves it partly filled, with AlS₂)", "SiGe ends, before relaxing and in one cell of its face, in SiGe, SiGe at 2.0 Å", "the far face of SiGe, away from the interface, is capped with hydrogen, which the count of atoms includes"], "other_endings": [], "bonding": "shortest distance across 2.15 Å (Si–S, the film's atom first); contacts within 1.17 times their covalent radii and 0.7 Å of both atoms' shortest: Si–S 1.4 per nm² at 2.15 Å, Ge–S 1.4 per nm² at 2.36 Å, Si–Al 1.4 per nm² at 2.50 Å, Ge–Zn 1.4 per nm² at 2.59 Å", "structure": {"cell_A": [[7.058, 0.0, 0.0], [0.0, 9.982, 0.0], [0.0, 0.0, 60.48]], "symbols": "S Al S Zn Zn Al Al S S S S S S Al Al S S Zn Zn Al Al S S S S S S Al Al S S Zn Zn Al Al S S S S S S Al Al S S Zn Zn Al Al S S S S S S Al Al S S Zn Zn Al Al S S S S S S Al Al S S Zn Zn Al Al S S S S S Al S Ge Si Ge Si Ge Si Ge Si Ge Si Ge Si Ge Si Ge Si Ge Si Ge Si Ge Si Ge Si H H Ge Si Ge Si Ge Si Ge Si Ge Si Ge Si Ge Si Ge Si Ge Si Ge Si Ge Si Ge Si H H Ge Si Ge Si Ge Si Ge Si Ge Si Ge Si Ge Si Ge Si Ge Si Ge Si Ge Si Ge Si H H", "substrate_atoms": 84, "positions_from_the_learned_potential_A": [[7.06, 0.9, 7.48], [7.05, 8.89, 8.27], [7.05, 6.54, 7.96], [7.06, 2.34, 9.29], [3.53, 9.71, 10.13], [5.54, 6.06, 9.77], [1.51, 6.06, 9.77], [1.7, 8.53, 9.75], [1.84, 3.85, 9.47], [5.36, 8.53, 9.75], [5.21, 3.85, 9.47], [7.06, 6.34, 11.48], [3.53, 6.12, 11.1], [3.53, 3.75, 11.09], [7.06, 8.76, 11.51], [7.06, 1.15, 11.48], [3.53, 1.41, 11.51], [3.53, 7.4, 13.09], [7.06, 4.83, 13.28], [1.75, 1.3, 13.15], [5.31, 1.3, 13.15], [5.12, 3.66, 13.11], [5.38, 8.84, 13.19], [1.93, 3.66, 13.11], [1.67, 8.83, 13.19], [3.53, 1.34, 14.78], [7.06, 1.16, 14.78], [0.0, 8.73, 14.91], [3.53, 3.74, 14.91], [3.53, 6.15, 15.04], [7.06, 6.33, 15.04], [7.06, 2.5, 16.67], [3.53, 0.0, 16.67], [5.29, 6.24, 16.67], [1.76, 6.24, 16.67], [1.63, 8.64, 16.67], [1.89, 3.84, 16.67], [5.42, 8.64, 16.67], [5.16, 3.84, 16.67], [0.0, 6.33, 18.31], [3.53, 6.15, 18.31], [3.53, 3.74, 18.44], [0.0, 8.73, 18.44], [7.06, 1.16, 18.57], [3.53, 1.34, 18.57], [3.53, 7.49, 20.2], [0.0, 4.99, 20.2], [1.76, 1.25, 20.2], [5.29, 1.25, 20.2], [5.16, 3.65, 20.2], [5.42, 8.83, 20.2], [1.89, 3.65, 20.2], [1.63, 8.83, 20.2], [3.53, 1.34, 21.84], [0.0, 1.16, 21.84], [0.0, 8.73, 21.97], [3.53, 3.74, 21.97], [3.53, 6.15, 22.1], [0.0, 6.33, 22.1], [7.05, 2.48, 23.71], [3.53, 9.83, 23.58], [5.3, 6.26, 23.72], [1.77, 6.26, 23.72], [1.59, 8.64, 23.78], [1.88, 3.85, 23.72], [5.46, 8.64, 23.77], [5.18, 3.86, 23.71], [0.01, 6.33, 25.41], [3.53, 6.17, 25.37], [3.54, 3.78, 25.44], [7.05, 8.73, 25.67], [7.05, 1.19, 25.69], [3.54, 1.34, 25.39], [3.47, 7.65, 27.2], [0.0, 4.63, 26.86], [1.97, 1.14, 27.04], [5.13, 1.08, 27.03], [5.12, 3.56, 27.23], [5.42, 8.83, 27.37], [1.94, 3.53, 27.23], [1.57, 8.95, 27.39], [3.62, 1.32, 28.86], [3.48, 3.89, 29.14], [2.74, 6.22, 28.96], [6.8, 9.88, 51.68], [6.89, 7.45, 51.7], [3.3, 9.9, 49.84], [0.99, 0.78, 49.84], [6.84, 9.9, 47.93], [4.51, 0.77, 47.93], [3.3, 9.9, 46.01], [0.98, 0.78, 46.01], [6.83, 9.9, 44.09], [4.51, 0.78, 44.09], [0.95, 3.25, 42.18], [0.98, 0.78, 42.18], [6.83, 9.9, 40.26], [4.51, 0.78, 40.26], [3.3, 9.9, 38.35], [0.98, 0.78, 38.35], [6.83, 9.9, 36.43], [4.51, 0.78, 36.43], [3.3, 9.9, 34.5], [0.97, 0.78, 34.49], [6.76, 9.84, 32.62], [4.48, 0.79, 32.56], [3.16, 9.83, 30.69], [1.08, 0.99, 31.08], [0.39, 0.36, 53.0], [6.25, 7.0, 52.98], [2.09, 6.55, 51.68], [2.19, 4.12, 51.7], [5.65, 6.57, 49.84], [3.34, 7.43, 49.84], [2.13, 6.58, 47.93], [6.86, 7.43, 47.93], [5.66, 6.58, 46.01], [3.34, 7.43, 46.01], [2.13, 6.58, 44.09], [6.86, 7.43, 44.09], [3.3, 9.9, 42.18], [3.34, 7.43, 42.18], [2.13, 6.58, 40.26], [6.86, 7.43, 40.26], [5.66, 6.58, 38.35], [3.34, 7.43, 38.35], [2.13, 6.58, 36.43], [6.86, 7.43, 36.43], [5.69, 6.57, 34.49], [3.35, 7.42, 34.5], [2.17, 6.58, 32.58], [6.9, 7.38, 32.54], [5.88, 6.63, 30.48], [3.55, 7.28, 30.67], [2.75, 7.02, 53.0], [1.55, 3.67, 52.98], [4.44, 3.22, 51.68], [4.54, 0.79, 51.7], [0.94, 3.24, 49.84], [5.69, 4.11, 49.84], [4.48, 3.25, 47.93], [2.16, 4.1, 47.93], [0.95, 3.25, 46.01], [5.69, 4.1, 46.01], [4.48, 3.25, 44.09], [2.16, 4.1, 44.09], [5.66, 6.58, 42.18], [5.69, 4.1, 42.18], [4.48, 3.25, 40.26], [2.16, 4.1, 40.26], [0.95, 3.25, 38.35], [5.69, 4.1, 38.35], [4.48, 3.25, 36.43], [2.16, 4.1, 36.43], [0.95, 3.25, 34.52], [5.69, 4.09, 34.52], [4.47, 3.26, 32.62], [2.14, 4.1, 32.59], [1.01, 3.32, 30.55], [5.55, 4.2, 30.67], [5.1, 3.69, 53.0], [3.9, 0.34, 52.98]], "relaxed_positions_A": [[7.06, 0.9, 7.48], [7.05, 8.89, 8.27], [7.05, 6.54, 7.96], [7.06, 2.34, 9.29], [3.53, 9.71, 10.13], [5.54, 6.06, 9.77], [1.51, 6.06, 9.77], [1.7, 8.53, 9.75], [1.84, 3.85, 9.47], [5.36, 8.53, 9.75], [5.21, 3.85, 9.47], [7.06, 6.34, 11.48], [3.53, 6.12, 11.1], [3.53, 3.75, 11.09], [7.06, 8.76, 11.51], [7.06, 1.15, 11.48], [3.53, 1.41, 11.51], [3.53, 7.4, 13.09], [7.06, 4.83, 13.28], [1.75, 1.3, 13.15], [5.31, 1.3, 13.15], [5.12, 3.66, 13.11], [5.38, 8.84, 13.19], [1.93, 3.66, 13.11], [1.67, 8.83, 13.19], [3.53, 1.34, 14.78], [7.06, 1.16, 14.78], [0.0, 8.73, 14.91], [3.53, 3.74, 14.91], [3.53, 6.15, 15.04], [7.06, 6.33, 15.04], [7.06, 2.5, 16.67], [3.53, 0.0, 16.67], [5.29, 6.24, 16.67], [1.76, 6.24, 16.67], [1.63, 8.64, 16.67], [1.89, 3.84, 16.67], [5.42, 8.64, 16.67], [5.16, 3.84, 16.67], [0.0, 6.33, 18.31], [3.53, 6.15, 18.31], [3.53, 3.74, 18.44], [0.0, 8.73, 18.44], [7.06, 1.16, 18.57], [3.53, 1.34, 18.57], [3.53, 7.49, 20.2], [0.0, 4.99, 20.2], [1.76, 1.25, 20.2], [5.29, 1.25, 20.2], [5.16, 3.65, 20.2], [5.42, 8.83, 20.2], [1.89, 3.65, 20.2], [1.63, 8.83, 20.2], [3.53, 1.34, 21.84], [0.0, 1.16, 21.84], [0.0, 8.73, 21.97], [3.53, 3.74, 21.97], [3.53, 6.15, 22.1], [0.0, 6.33, 22.1], [7.04, 2.52, 23.73], [3.53, 9.83, 23.59], [5.31, 6.26, 23.76], [1.77, 6.24, 23.74], [1.6, 8.62, 23.76], [1.89, 3.85, 23.73], [5.46, 8.63, 23.75], [5.17, 3.86, 23.7], [0.0, 6.33, 25.53], [3.53, 6.18, 25.35], [3.54, 3.78, 25.49], [7.06, 8.7, 25.64], [7.08, 1.16, 25.64], [3.58, 1.35, 25.39], [3.45, 7.73, 27.08], [-0.41, 5.73, 27.84], [1.98, 1.21, 27.02], [5.19, 1.12, 27.0], [5.31, 3.64, 27.11], [5.42, 8.85, 27.35], [1.91, 3.53, 27.24], [1.57, 8.99, 27.4], [3.68, 1.28, 28.82], [3.69, 3.83, 28.74], [2.73, 6.11, 28.75], [6.75, 9.65, 51.43], [6.85, 7.22, 51.44], [3.25, 9.67, 49.58], [0.94, 0.55, 49.58], [6.79, 9.67, 47.67], [4.47, 0.54, 47.67], [3.26, 9.67, 45.75], [0.94, 0.54, 45.75], [6.79, 9.67, 43.84], [4.47, 0.54, 43.84], [0.91, 3.02, 41.92], [0.94, 0.54, 41.92], [6.79, 9.67, 40.0], [4.47, 0.54, 40.01], [3.26, 9.67, 38.09], [0.94, 0.54, 38.09], [6.79, 9.67, 36.17], [4.47, 0.54, 36.17], [3.25, 9.65, 34.27], [0.93, 0.55, 34.22], [6.7, 9.56, 32.35], [4.47, 0.56, 32.39], [3.18, 9.71, 30.53], [1.03, 0.82, 30.92], [0.35, 0.13, 52.74], [6.21, 6.76, 52.72], [2.05, 6.32, 51.43], [2.14, 3.89, 51.44], [5.61, 6.34, 49.58], [3.3, 7.2, 49.58], [2.08, 6.35, 47.67], [6.82, 7.2, 47.67], [5.61, 6.34, 45.75], [3.29, 7.2, 45.75], [2.08, 6.34, 43.84], [6.82, 7.2, 43.84], [3.26, 9.67, 41.92], [3.29, 7.2, 41.92], [2.08, 6.34, 40.0], [6.82, 7.2, 40.01], [5.61, 6.34, 38.09], [3.29, 7.2, 38.09], [2.08, 6.34, 36.17], [6.82, 7.2, 36.17], [5.67, 6.35, 34.2], [3.33, 7.18, 34.26], [2.21, 6.35, 32.31], [6.93, 7.14, 32.23], [5.85, 6.29, 30.24], [3.56, 7.17, 30.42], [2.7, 6.78, 52.74], [1.5, 3.44, 52.72], [4.4, 2.99, 51.43], [4.49, 0.56, 51.44], [0.9, 3.01, 49.58], [5.65, 3.87, 49.58], [4.44, 3.02, 47.67], [2.11, 3.87, 47.67], [0.91, 3.02, 45.75], [5.64, 3.87, 45.75], [4.44, 3.02, 43.84], [2.11, 3.87, 43.84], [5.61, 6.34, 41.92], [5.64, 3.87, 41.92], [4.44, 3.02, 40.0], [2.11, 3.87, 40.01], [0.91, 3.02, 38.09], [5.64, 3.87, 38.09], [4.44, 3.02, 36.17], [2.11, 3.87, 36.17], [0.87, 3.04, 34.24], [5.61, 3.88, 34.29], [4.35, 3.0, 32.45], [2.05, 3.84, 32.29], [0.69, 3.06, 30.35], [5.4, 3.93, 30.56], [5.06, 3.46, 52.74], [3.86, 0.11, 52.72]], "largest_force_eV_per_A": 0.023}, "notes_on_the_results": {"warnings": ["ZnAl₂S₄'s bare levels, and so the dipole, are those of its partly filled plane, and may be far from a real surface's. So may the line-up, where the crystals hardly bond."]}, "run_times": ["structure search with the learned potential PET-MAD and D3 (162 atoms): 325 s on 16 vCPUs (AMD EPYC).", "r²SCAN+rVV10 potentials and edges of a bulk crystal in our DFT code, 2 runs (2 to 14 atoms): 3 to 11 s each on 16 vCPUs (AMD EPYC, Intel Xeon).", "HSE06 band edges of a bulk crystal in our DFT code, 2 runs (2 to 14 atoms): 4 to 12 s each on 16 vCPUs (AMD EPYC).", "r²SCAN+rVV10 relaxation of a slab in our DFT code, 3 runs (78 to 162 atoms): 45 to 478 s each on 16 vCPUs (AMD EPYC).", "r²SCAN+rVV10 single point of a slab in our DFT code, 3 runs (78 to 162 atoms): 34 to 142 s each on 16 vCPUs (AMD EPYC)."]}